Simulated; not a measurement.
{"property": "how strain changes a point defect's energies", "host": "4H-SiC", "formula": "SiC", "defect": "Y on a site of Si", "symbol": "Y_Si", "method": "Plane-wave PAW DFT, in a supercell of 400 sites with one k-point at Γ, Gaussian smearing of 0.01 eV and no symmetry, at 0 K and without vibrations, dispersion or spin–orbit coupling. Each charge starts from its own lowest site, structure and spin, which a search of many sites, rebonded shapes and random moves had found in r²SCAN and HSE06, without strain. HSE06 relaxed the atoms to 0.005 eV/Å without strain, and to 0.01 at each strain of the series. DD-r²SCAN and r²SCAN each moved the atoms again, without strain. Each method has its own lattice and elastic constants, and its cutoff's middle is 390 eV in HSE06, 450 eV in DD-r²SCAN and 450 eV in r²SCAN. DD-r²SCAN is a dielectric-dependent global hybrid on r²SCAN, whose 15.1% of exact exchange is the inverse of r²SCAN's optical permittivity. G₀W₀ gives only the slope of the host's gap, on r²SCAN's orbitals and lattice and among 6×6×2 k-points. Each relaxed cell was searched for lower electronic states, with an open shell's net spin held. A strained one starts from the unstrained structure and magnetic order, so another form may come lower under strain. Dipoles come from the stress less the perfect supercell's, averaged over the defect's own symmetry. Charged formation energies have Kumagai and Oba's correction, with r²SCAN's static permittivity and its slope in the strain. Their dipoles take the band edge's own slope, in place of the program's estimated offset.", "known_error": "Against measurements, and as a share of their mean size, HSE06 missed the volumes of 12 dopants in Si, Ge, GaAs and diamond by 20% on average, the pressure shifts of 16 levels in Si, Ge, GaAs and InP by 19%, and the traceless dipoles of 6 defects in Si and diamond by 26%, with every clear sign right. Most of those levels' shifts are largely the band's own. No other host was checked, and so no oxide or nitride.", "definitions": "Strain and stress are positive in tension. The conventional cell's a lies along x and its b in the plane of x and y, and tensors are listed as xx, yy, zz, yz, xz and xy. The elastic dipole is minus the formation energy's slope in the strain, with the atoms' chemical potentials fixed. The relaxation volume is that energy's slope in the pressure, where 1 Å³ is 6.24 meV/GPa. It's the crystal's change of volume at a fixed number of sites. An atom's listed neighbours are only its nearest, and may leave out bonds that are over about a tenth longer. A charged defect's values depend on where its electrons go, and have the Fermi level tied to the valence band's top unless they name the conduction band. Where a strain splits either edge, dipoles and slopes take its mean, while the series takes the highest valence state and the lowest conduction one. Under biaxial strain the crystal is a film on the named plane with a free face, and under uniaxial stress a bar along the named direction with free sides, both by linear elasticity. Slopes are for the printed orientation under each equivalent plane or direction. The series takes at each sign the one that lowers the energy most, as if the defect could turn. Each charge is oriented and turned by itself, so the difference of two charges' printed slopes needn't be a level's. The values hold only for the printed form and its copies under the host's symmetry. Any form on an unlike site or along an unlike bond (basal instead of along c, or the reverse) wasn't strained, though it can lie close in energy and have slopes of the other sign.", "notes": ["At the charge +1: Another spin lay close in the search, so the spin is uncertain."], "host_crystal": {"space_group": "P6_3mc", "a_b_c_Å": {"HSE06": [3.073, 3.073, 10.056], "DD-r²SCAN": [3.069, 3.069, 10.048], "r²SCAN": [3.078, 3.078, 10.077]}, "volume_per_atom_Å3": {"HSE06": 10.28, "DD-r²SCAN": 10.25, "r²SCAN": 10.33}, "bulk_modulus_GPa": {"HSE06": 233, "DD-r²SCAN": 235, "r²SCAN": 227}, "elastic_constants_in_HSE06_GPa": {"C11": 528, "C12": 115, "C13": 58, "C33": 577, "C44": 171, "C66": 207}, "band_gap_eV": {"HSE06": 3.15, "DD-r²SCAN": 3.51, "r²SCAN": 2.61}, "gap_under_pressure_meV_per_GPa": {"HSE06": 2.4, "DD-r²SCAN": 3.0, "r²SCAN": 2.2, "G₀W₀": 4.4}, "dipole_to_add_per_unit_charge_for_the_conduction_band_in_HSE06_eV": [-2.6, -2.6, 6.7, 0.0, 0.0, 0.0]}, "states": [{"charge": 1, "net_spin_μB": 0, "structure_in_HSE06": {"point_group_within_0.1_Å": "m", "in_words": "One Y has 4 C at 2.21 to 2.26 Å, 1 C at 2.85 Å and 7 Si at 3.01 to 3.19 Å, and lies 0.23 Å from a site of Si, which in the perfect crystal has 4 neighbours at a mean 1.88 Å. The host's other largest moves are C by 0.47 Å and C by 0.47 Å. The largest moments, in μB, are -0.44 on C and 0.44 on C.", "nearest_atoms_Å": ["Y 0.00 0.00 0.00", "C 0.00 -2.15 -0.50", "C -1.93 0.98 -0.55", "C 1.93 0.98 -0.55", "C 0.00 -0.12 2.26", "C 0.00 -0.10 -2.84", "Si -1.62 0.82 -2.40", "Si 1.62 0.82 -2.40", "Si 0.00 -1.97 -2.32", "Si -1.58 2.64 0.23", "Si 1.58 2.64 0.23", "Si -3.18 -0.15 0.23", "Si 3.18 -0.15 0.23"]}, "Bader_charges_and_volumes_in_HSE06": "Y +1.87 e and 12.6 Å³; the perfect host's C -2.87 e and 16.3 Å³; the perfect host's Si +2.87 e and 4.3 Å³", "elastic_dipole_eV": {"HSE06": [23.1, 22.0, 13.3, -1.5, 0.0, 0.0], "DD-r²SCAN": [23.6, 22.6, 13.8, -1.5, 0.0, 0.0], "r²SCAN": [23.1, 22.7, 13.3, -1.2, 0.0, 0.0]}, "relaxation_volume_Å3": {"HSE06": 13.4, "DD-r²SCAN": 13.6, "r²SCAN": 13.9}, "relaxation_volume_with_the_Fermi_level_at_the_conduction_band_Å3": {"HSE06": 13.8, "DD-r²SCAN": 14.1, "r²SCAN": 14.2}, "slopes_of_the_formation_energy": {"meV_per_%_of_biaxial_strain": {"(0 0 1)": {"HSE06": -425, "DD-r²SCAN": -437, "r²SCAN": -434}}, "meV_per_%_of_strain_under_uniaxial_stress": {"[1 0 0]": {"HSE06": -175, "DD-r²SCAN": -180, "r²SCAN": -176}, "[1 1 0], [0 1 0]": {"HSE06": -165, "DD-r²SCAN": -171, "r²SCAN": -172}}}}, {"charge": 0, "net_spin_μB": 1, "structure_in_HSE06": {"point_group_within_0.04_Å": "m", "in_words": "One Y has 4 C at 2.20 to 2.26 Å, 1 C at 2.90 Å and 7 Si at 3.02 to 3.13 Å, and lies 0.19 Å from a site of Si, which in the perfect crystal has 4 neighbours at a mean 1.88 Å. The host's other largest moves are C by 0.51 Å, C by 0.31 Å and C by 0.31 Å. The largest moments, in μB, are 0.45 on C and 0.12 on Y.", "nearest_atoms_Å": ["Y 0.00 0.00 0.00", "C 1.79 -1.16 -0.56", "C -1.79 -1.16 -0.56", "C 0.00 2.15 -0.62", "C 0.00 -0.12 2.25", "C 0.00 -0.10 -2.90", "Si 0.00 1.75 -2.46", "Si 1.60 -1.04 -2.38", "Si -1.60 -1.04 -2.37", "Si 1.60 2.63 0.17", "Si -1.61 2.63 0.17", "Si -3.13 -0.15 0.15", "Si 3.13 -0.15 0.15"]}, "Bader_charges_and_volumes_in_HSE06": "Y +1.85 e and 12.5 Å³", "elastic_dipole_eV": {"HSE06": [21.6, 23.2, 15.6, -1.7, 0.0, 0.0], "DD-r²SCAN": [22.1, 23.7, 16.2, -1.8, 0.0, 0.0], "r²SCAN": [21.4, 23.3, 15.5, -1.5, 0.0, 0.0]}, "relaxation_volume_Å3": {"HSE06": 13.9, "DD-r²SCAN": 14.1, "r²SCAN": 14.1}, "slopes_of_the_formation_energy": {"meV_per_%_of_biaxial_strain": {"(0 0 1)": {"HSE06": -417, "DD-r²SCAN": -429, "r²SCAN": -419}}, "meV_per_%_of_strain_under_uniaxial_stress": {"[1 0 0]": {"HSE06": -155, "DD-r²SCAN": -161, "r²SCAN": -156}, "[1 1 0], [0 1 0]": {"HSE06": -170, "DD-r²SCAN": -176, "r²SCAN": -173}}}}, {"charge": -1, "net_spin_μB": 0, "structure_in_HSE06": {"point_group_within_0.1_Å": "3m", "in_words": "One Y has 4 C at 2.21 to 2.25 Å and 12 Si at 3.07 to 3.19 Å, and lies on a site of Si, which in the perfect crystal has 4 neighbours at a mean 1.88 Å. The host's other largest moves are C by 0.36 Å, C by 0.36 Å and C by 0.36 Å.", "nearest_atoms_Å": ["Y 0.00 0.00 0.00", "C -1.83 1.06 -0.65", "C 0.00 -2.11 -0.65", "C 1.83 1.06 -0.65", "C 0.00 0.00 2.25", "Si -1.60 0.92 -2.45", "Si 0.00 -1.85 -2.45", "Si 1.60 0.92 -2.45", "Si -3.13 0.02 0.07", "Si -1.55 -2.73 0.07", "Si -1.59 2.70 0.07", "Si 3.13 0.02 0.07", "Si 1.55 -2.73 0.07", "Si 1.59 2.70 0.07", "Si 1.54 -0.89 2.65", "Si -1.54 -0.89 2.65", "Si 0.00 1.78 2.65"]}, "Bader_charges_and_volumes_in_HSE06": "Y +1.84 e and 12.5 Å³", "elastic_dipole_eV": {"HSE06": [22.5, 22.5, 19.6, 0.0, 0.0, 0.0], "DD-r²SCAN": [23.0, 23.0, 20.2, 0.0, 0.0, 0.0], "r²SCAN": [22.0, 22.0, 19.6, 0.0, 0.0, 0.0]}, "relaxation_volume_Å3": {"HSE06": 14.8, "DD-r²SCAN": 15.0, "r²SCAN": 15.0}, "relaxation_volume_with_the_Fermi_level_at_the_conduction_band_Å3": {"HSE06": 14.4, "DD-r²SCAN": 14.6, "r²SCAN": 14.6}, "slopes_of_the_formation_energy": {"meV_per_%_of_biaxial_strain": {"(0 0 1)": {"HSE06": -410, "DD-r²SCAN": -424, "r²SCAN": -406}}, "meV_per_%_of_strain_under_uniaxial_stress": {"[1 0 0], [1 1 0], [0 1 0]": {"HSE06": -162, "DD-r²SCAN": -169, "r²SCAN": -162}}}}], "levels": [{"transition": "(+1/0)", "notes": ["In r²SCAN it lies outside the gap."], "above_the_valence_band_eV": {"HSE06": 0.23, "DD-r²SCAN": 0.4, "r²SCAN": -0.04}, "growth_of_its_distance_from_the_valence_band_meV_per_GPa": {"HSE06": 3, "DD-r²SCAN": 3, "r²SCAN": 2}, "growth_of_its_distance_from_the_conduction_band_meV_per_GPa": {"HSE06": -1, "DD-r²SCAN": 0, "r²SCAN": 0}}, {"transition": "(0/-1)", "above_the_valence_band_eV": {"HSE06": 0.8, "DD-r²SCAN": 0.98, "r²SCAN": 0.52}, "growth_of_its_distance_from_the_valence_band_meV_per_GPa": {"HSE06": 6, "DD-r²SCAN": 6, "r²SCAN": 5}, "growth_of_its_distance_from_the_conduction_band_meV_per_GPa": {"HSE06": -4, "DD-r²SCAN": -3, "r²SCAN": -3}}], "agreement_of_the_methods": "Each of the defect's volumes and slopes has 3 methods. Of the 14 that aren't close to zero, they agree on every sign, and their range is a median 3% of the largest size. They agree on the order of the charges' volumes.", "series_in_HSE06": {"hydrostatic_pressure": {"volume_change_%": [-1.5, 0.0, 1.5], "pressure_GPa": [3.6, 0.0, -3.38], "band_gap_eV": [3.154, 3.146, 3.137], "charge_+1": {"change_in_formation_energy_meV": [294, 0, -288], "the_same_at_the_conduction_band_meV": [302, 0, -297], "mean_distance_from_Y_to_its_4_nearest_C_Å": [2.224, 2.235, 2.245]}, "charge_0": {"change_in_formation_energy_meV": [305, 0, -299], "mean_distance_from_Y_to_its_4_nearest_C_Å": [2.214, 2.225, 2.235]}, "charge_-1": {"change_in_formation_energy_meV": [327, 0, -319], "mean_distance_from_Y_to_its_4_nearest_C_Å": [2.21, 2.22, 2.231]}, "(+1/0)_above_the_valence_band_eV": [0.238, 0.227, 0.217], "(0/-1)_above_the_valence_band_eV": [0.822, 0.8, 0.78]}, "biaxial_strain_on_(0 0 1)": {"strain_%": [-2.0, -1.0, 0.0, 1.0, 2.0], "stress_GPa": [-13.71, -6.58, 0.0, 6.06, 11.62], "volume_change_per_unit_strain": 1.8, "band_gap_eV": [2.986, 3.073, 3.146, 3.145, 3.042], "rise_of_the_valence_top_beyond_its_mean_slope_meV": [14, 3, 0, 62, 158], "charge_+1": {"change_in_formation_energy_meV": [852, 426, 0, -365, -698], "the_same_at_the_conduction_band_meV": [692, 353, 0, -366, -801], "mean_distance_from_Y_to_its_4_nearest_C_Å": [2.206, 2.22, 2.235, 2.249, 2.265]}, "charge_0": {"change_in_formation_energy_meV": [818, 414, 0, -418, -837], "mean_distance_from_Y_to_its_4_nearest_C_Å": [2.197, 2.21, 2.225, 2.239, 2.255]}, "charge_-1": {"change_in_formation_energy_meV": [785, 402, 0, -475, -987], "mean_distance_from_Y_to_its_4_nearest_C_Å": [2.193, 2.206, 2.22, 2.235, 2.25]}, "(+1/0)_above_the_valence_band_eV": [0.194, 0.215, 0.227, 0.174, 0.088], "(0/-1)_above_the_valence_band_eV": [0.767, 0.789, 0.8, 0.744, 0.65]}, "uniaxial_stress_along_[1 0 0]_unless_another_is_named": {"strain_%": [-1.0, 0.0, 1.0], "stress_GPa": [-5.12, 0.0, 4.87], "volume_change_per_unit_strain": 0.71, "band_gap_eV": [3.04, 3.146, 3.068], "rise_of_the_valence_top_beyond_its_mean_slope_meV": [55, 0, 50], "charge_+1": {"direction": ["[1 1 0]", null, "[1 0 0]"], "change_in_formation_energy_meV": [209, 0, -135], "the_same_at_the_conduction_band_meV": [103, 0, -213], "mean_distance_from_Y_to_its_4_nearest_C_Å": [2.229, 2.235, 2.24]}, "charge_0": {"direction": ["[1 0 0]", null, "[1 1 0]"], "change_in_formation_energy_meV": [149, 0, -179], "mean_distance_from_Y_to_its_4_nearest_C_Å": [2.219, 2.225, 2.231]}, "charge_-1": {"change_in_formation_energy_meV": [102, 0, -217], "mean_distance_from_Y_to_its_4_nearest_C_Å": [2.215, 2.22, 2.226]}, "(+1/0)_above_the_valence_band_eV": [0.167, 0.227, 0.184], "(0/-1)_above_the_valence_band_eV": [0.753, 0.8, 0.762]}}, "run_times": ["HSE06 relaxation and search for lower states of the perfect supercell, in the DFT code (400 atoms): 36 s on one H200.", "HSE06 relaxation and search for lower states, in the DFT code, 3 runs (400 atoms): 31 to 50 s each on one H200.", "HSE06 relaxations and searches for lower states under strain of the perfect supercell, in the DFT code, 3 runs (400 atoms): 63 to 113 s each on one H200.", "HSE06 relaxations and searches for lower states under strain of the perfect supercell, in the DFT code (400 atoms): 61 s on one H100.", "HSE06 relaxations and searches for lower states under strain, in the DFT code, 3 runs (400 atoms): 208 to 278 s each on one H200.", "DD-r²SCAN relaxation and search for lower states of the perfect supercell, in the DFT code (400 atoms): 45 s on one H100.", "DD-r²SCAN relaxation and search for lower states, in the DFT code, 3 runs (400 atoms): 47 to 61 s each on one H200.", "r²SCAN relaxation and search for lower states of the perfect supercell, in the DFT code (400 atoms): 122 s on 16 vCPUs (AMD EPYC).", "r²SCAN relaxation and search for lower states, in the DFT code, 3 runs (400 atoms): 193 to 437 s each on 16 vCPUs (AMD EPYC, Intel Xeon)."]}